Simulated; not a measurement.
{"formula": "Ta5S8", "space_group": "P6_3/mmc", "property": "phonon spectrum", "method": {"name": "harmonic phonons by finite displacements in r²SCAN", "program": "The DFT code for the forces and phonopy 4.13 for the interpolation, with our own scripts for the force constants and sums", "known_error": "In our tests on crystals that r²SCAN makes magnetic metals, the highest optical frequency at Γ, without any longitudinal shift, was typically 4% from the measured one and at worst 19% (12 crystals), but it gave a stable ferromagnet (hcp Co) a large imaginary mode in two programs."}, "notes": ["The force constants are from frozen waves at 4 distinct wavevectors, on a superlattice that is at least 13 Å across.", "The electrons are smeared by 0.15 eV, which weakens any anomaly that comes from the Fermi surface.", "The sums over the modes are given whether or not the crystal survives to each temperature, and leave out anharmonicity, thermal expansion, the electrons' part and the spins' part.", "The k-points can move a metal's low modes far: in our tests a denser mesh raised one by half in one metal, and made a large imaginary one real in another.", "The spectrum is that of this magnetic state, and weak moments that the real metal lacks could hide an instability.", "An instability that the Fermi surface causes between the calculated wavevectors could be missed, as could a weak one to a uniform strain.", "The Debye temperature is that of a Debye spectrum with the same mean frequency, and can lie far from the usual one, which rests on the sound waves.", "The dispersion's lines are in the reciprocal axes of the conventional cell, and run from Γ up to the wave that doubles the primitive cell. A point with * is interpolated, which is least sure for the lowest branches, and can make a real mode imaginary.", "The values leave out spin–orbit coupling.", "The remaining notes are on the crystal's structure and ground state.", "The magnetic orders were compared without spin–orbit coupling, which is strong on Ta, and can change which is lowest.", "r²SCAN can give a metal moments that are too large, or that the real one lacks, and can choose the wrong order."], "caution": "Some of these results are doubtful; see the notes after them.", "structure": {"cell": {"a": 6.633, "c": 12.581}, "sites": [["Ta", "2a", 0, 0, 0], ["Ta", "2b", 0, 0, 0.25], ["Ta", "6h", 0.4948, 0.9896, 0.25], ["S", "4f", "1/3", "2/3", 0.1233], ["S", "12k", 0.1671, 0.3342, 0.6247]], "relaxed_in": "r²SCAN", "starting_structure": "a guess, made by putting other elements into another crystal's structure, and relaxing or resizing it with learned potentials"}, "values": {"has_imaginary_modes": false, "highest_frequency_cm-1": 411, "optical_frequencies_at_gamma_cm-1": [53, 53, 80, 107, 107, 109, 109, 121, 123, 123, 124, 124, 126, 131, 131, 138, 138, 141, 141, 142, 147, 152, 154, 154, 154, 155, 164, 258, 258, 261, 261, 277, 279, 281, 284, 291, 291, 292, 292, 299, 299, 304, 304, 317, 318, 326, 326, 328, 328, 330, 330, 332, 332, 334, 334, 335, 335, 339, 339, 340, 344, 345, 345, 361, 374, 378, 379, 379, 385, 385, 388, 388, 390, 396, 411], "frequencies_at_zone_boundary_cm-1": {"A": [36, 36, 36, 36, 55, 55, 107, 107, 107, 107, 123, 123, 123, 123, 124, 124, 135, 135, 135, 135, 146, 146, 148, 148, 148, 148, 152, 152, 158, 158, 260, 260, 260, 260, 279, 279, 282, 282, 289, 289, 289, 289, 303, 303, 303, 303, 317, 317, 326, 326, 326, 326, 328, 328, 328, 328, 338, 338, 338, 338, 340, 340, 340, 340, 343, 343, 366, 366, 383, 383, 383, 383, 384, 384, 390, 390, 405, 405], "M": [60, 73, 77, 90, 93, 94, 102, 102, 107, 111, 116, 119, 120, 126, 130, 131, 131, 135, 135, 138, 143, 143, 144, 145, 145, 146, 149, 152, 158, 163, 267, 273, 278, 281, 283, 286, 290, 293, 293, 296, 297, 298, 302, 303, 304, 309, 315, 318, 318, 320, 320, 323, 324, 326, 327, 329, 332, 333, 333, 335, 339, 341, 344, 344, 345, 351, 360, 368, 370, 370, 371, 377, 379, 381, 383, 392, 393, 403], "L": [75, 75, 81, 81, 88, 88, 93, 93, 117, 117, 118, 118, 126, 126, 129, 129, 133, 133, 138, 138, 142, 142, 144, 144, 146, 146, 149, 149, 160, 160, 271, 271, 280, 280, 287, 287, 288, 288, 296, 296, 299, 299, 301, 301, 307, 307, 317, 317, 319, 319, 321, 321, 324, 324, 330, 330, 331, 331, 334, 334, 340, 340, 344, 344, 346, 346, 364, 364, 367, 367, 376, 376, 380, 380, 390, 390, 397, 397]}, "dispersion_cm-1": {"(ζ, 0, 0)": {"ζ = 0": [0, 0, 0, 53, 53, 80, 107, 107, 109, 109, 121, 123, 123, 124, 124, 126, 131, 131, 138, 138, 141, 141, 142, 147, 152, 154, 154, 154, 155, 164, 258, 258, 261, 261, 277, 279, 281, 284, 291, 291, 292, 292, 299, 299, 304, 304, 317, 318, 325, 325, 328, 328, 330, 330, 332, 332, 334, 334, 335, 335, 339, 339, 341, 344, 345, 345, 361, 374, 378, 379, 379, 385, 385, 388, 388, 390, 396, 411], "ζ = 1/4*": [42, 45, 66, 70, 72, 85, 104, 105, 108, 111, 118, 122, 127, 127, 128, 129, 129, 133, 133, 137, 140, 142, 144, 148, 149, 150, 152, 152, 158, 161, 262, 266, 269, 274, 279, 283, 284, 285, 292, 293, 296, 298, 299, 299, 305, 305, 318, 318, 323, 324, 324, 326, 327, 328, 329, 330, 331, 333, 335, 336, 339, 339, 343, 344, 345, 347, 358, 369, 375, 375, 377, 381, 383, 384, 390, 390, 391, 407], "ζ = 1/2": [60, 73, 77, 90, 93, 94, 102, 102, 107, 111, 116, 119, 120, 126, 130, 131, 131, 135, 135, 138, 143, 143, 144, 145, 145, 146, 149, 152, 158, 163, 267, 273, 278, 281, 283, 286, 290, 293, 293, 296, 297, 298, 302, 303, 304, 309, 315, 318, 318, 320, 320, 323, 324, 326, 327, 329, 332, 333, 333, 335, 339, 341, 344, 344, 345, 351, 360, 368, 370, 370, 371, 377, 379, 381, 383, 392, 393, 403]}, "(ζ, ζ, 0)": {"ζ = 0": [0, 0, 0, 53, 53, 80, 107, 107, 109, 109, 121, 123, 123, 124, 124, 126, 131, 131, 138, 138, 141, 141, 142, 147, 152, 154, 154, 154, 155, 164, 258, 258, 261, 261, 277, 279, 281, 284, 291, 291, 292, 292, 299, 299, 304, 304, 317, 318, 325, 325, 328, 328, 330, 330, 332, 332, 334, 334, 335, 335, 339, 339, 341, 344, 345, 345, 361, 374, 378, 379, 379, 385, 385, 388, 388, 390, 396, 411], "ζ = 1/3*": [73, 73, 86, 90, 90, 105, 107, 111, 111, 111, 111, 114, 118, 121, 121, 127, 127, 137, 137, 141, 141, 142, 144, 144, 146, 151, 151, 152, 158, 162, 271, 271, 280, 282, 289, 289, 290, 290, 291, 291, 298, 300, 306, 306, 311, 313, 314, 314, 319, 320, 320, 323, 323, 323, 326, 326, 330, 330, 333, 333, 334, 339, 345, 345, 352, 358, 358, 366, 366, 368, 368, 375, 377, 382, 382, 393, 393, 401], "ζ = 1/2": [60, 73, 77, 90, 93, 94, 102, 102, 107, 111, 116, 119, 120, 126, 130, 131, 131, 135, 135, 138, 143, 143, 144, 145, 145, 146, 149, 152, 158, 163, 267, 273, 278, 281, 283, 286, 290, 293, 293, 296, 297, 298, 302, 303, 304, 309, 315, 318, 318, 320, 320, 323, 324, 326, 327, 329, 332, 333, 333, 335, 339, 341, 344, 344, 345, 351, 360, 368, 370, 370, 371, 377, 379, 381, 383, 392, 393, 403]}, "(0, 0, ζ)": {"ζ = 0": [0, 0, 0, 53, 53, 80, 107, 107, 109, 109, 121, 123, 123, 124, 124, 126, 131, 131, 138, 138, 141, 141, 142, 147, 152, 154, 154, 154, 155, 164, 258, 258, 261, 261, 277, 279, 281, 284, 291, 291, 292, 292, 299, 299, 304, 304, 317, 318, 325, 325, 328, 328, 330, 330, 332, 332, 334, 334, 335, 335, 339, 339, 341, 344, 345, 345, 361, 374, 378, 379, 379, 385, 385, 388, 388, 390, 396, 411], "ζ = 1/4*": [19, 19, 29, 48, 48, 73, 107, 107, 108, 108, 122, 123, 123, 123, 123, 125, 132, 132, 138, 138, 143, 143, 143, 147, 152, 152, 152, 153, 156, 162, 258, 258, 261, 261, 278, 280, 280, 283, 290, 290, 291, 291, 301, 301, 304, 304, 317, 317, 325, 325, 327, 327, 329, 329, 329, 329, 335, 335, 338, 338, 340, 340, 341, 343, 343, 344, 362, 371, 380, 380, 381, 385, 385, 386, 389, 390, 399, 409], "ζ = 1/2": [36, 36, 36, 36, 55, 55, 107, 107, 107, 107, 123, 123, 123, 123, 124, 124, 135, 135, 135, 135, 146, 146, 148, 148, 148, 148, 152, 152, 158, 158, 260, 260, 260, 260, 279, 279, 282, 282, 289, 289, 289, 289, 303, 303, 303, 303, 317, 317, 326, 326, 326, 326, 328, 328, 328, 328, 338, 338, 338, 338, 340, 340, 340, 340, 343, 343, 366, 366, 383, 383, 383, 383, 384, 384, 390, 390, 405, 405]}}, "density_of_states": {"bin_width_cm-1": 25, "percent_of_modes": [0, 1, 3, 4, 9, 16, 5, 0, 0, 0, 3, 12, 13, 17, 6, 9, 1]}, "mean_frequency_cm-1": 249, "mean_frequency_by_element_cm-1": {"Ta": 149, "S": 312}, "debye_temperature_of_the_mean_frequency_K": 478, "widest_gap_cm-1": 94, "branch_groups": [{"branches": 30, "range_cm-1": [0, 164], "kinetic_energy_percent": {"Ta": 87, "S": 13}}, {"branches": 48, "range_cm-1": [258, 411], "kinetic_energy_percent": {"S": 92}}], "zero_point_energy_meV_per_atom": 46.4, "vibrational_free_energy_meV_per_atom": {"50 K": 46, "100 K": 44, "200 K": 32, "298 K": 10, "600 K": -97, "1000 K": -296}, "vibrational_entropy_J_per_K_mol_atoms": {"50 K": 1.8, "100 K": 6.7, "200 K": 17.0, "298 K": 25.1, "600 K": 41.3, "1000 K": 53.8}, "isochoric_heat_capacity_J_per_K_mol_atoms": {"50 K": 4.1, "100 K": 10.6, "200 K": 18.8, "298 K": 21.8, "600 K": 24.1, "1000 K": 24.6}, "isochoric_specific_heat_at_298_K_J_per_g_K": 0.244, "mean_on_site_force_constant_N_per_m": {"Ta": 294, "S": 193}, "rms_displacement_along_one_axis_at_298_K_Å": {"Ta": 0.059, "S": 0.068}, "rms_displacement_along_one_axis_at_0_K_Å": {"Ta": 0.028, "S": 0.044}, "rms_displacement_by_axis_at_298_K_Å": {"Ta": {"c": 0.059, "perpendicular to c": 0.059}, "S": {"c": 0.069, "perpendicular to c": 0.068}}}, "ground_state": {"method": "r²SCAN", "program": "dft", "energy_above_hull_meV_per_atom": 0, "magnetic_order": "ferromagnetic"}, "notes_on_the_results": {"notes": ["Those differ slightly, which adds to the error of any difference between the runs, and can by itself fail a check.", "The zone's boundary is listed only where a wave doubles the cell. The softest mode there has 78% of its kinetic energy on Ta and 22% on S, and moves the atoms mostly perpendicular to c.", "The forces are those of its calculated ferromagnetic order at 0 K.", "The remaining notes are on the crystal's structure and ground state.", "Only estimates put some other structures of this formula higher, so one may still be lower. They rest partly on a stored DFT result in the DFT code's r²SCAN+rVV10, shifted by a fit to the scale of the DFT code's r²SCAN, and partly on a structure that a learned potential relaxed, and DFT didn't."]}, "run_times": {"this_property": ["r²SCAN single point, 18 runs (spin-polarised): from 83 s (26 atoms, 256 k-points) to 12 min (52 atoms, 128 k-points) on 16 vCPUs, summing to 1.7 h.", "r²SCAN single point, 25 runs (52 atoms, 128 k-points, spin-polarised): 20 to 50 min each on 16 vCPUs, summing to 13 h.", "phonopy, phonon spectrum and thermal properties from given force constants (26 atoms): 2 s on 4 vCPUs (AMD EPYC).", "phonopy, phonon density of states from given force constants (26 atoms): 2 s on 4 vCPUs (AMD EPYC).", "phonopy, phonon dispersion from given force constants (26 atoms): 2 s on 4 vCPUs (AMD EPYC).", "Together these used 236 vCPU-hours."]}}